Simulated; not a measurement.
{"formula": "YMnGa4", "space_group": "Pmma", "property": "magnetocrystalline anisotropy and orbital moments", "method": {"name": "r²SCAN with spin–orbit coupling, in the projected form, by second variation, summed by tetrahedra", "program": "dft", "known_error": "On 20 ferromagnetic metals in our tests, given their measured structures and orders, it had the measured easy direction for 16 and the anisotropy constant within a factor of two for 10, but another order can reverse its sign. r²SCAN has no unique form for spins that can tilt. On 60 random magnets with small cells, in the DFT code but with smearing, older PAW data and coarser k-meshes, the spin–orbit part in its multicollinear form, which we trust less, differed from the projected form's by a median of 21%, and had the other sign for 6. In the projected form, second variation came within 10% of self-consistent runs for 56 of the 58 of those that had both."}, "notes": ["The anisotropy is for 0 K, and includes the dipolar energy. We haven't tested the orbital moments against measurements.", "An element's sites are numbered as they come in the structure.", "The remaining notes are on the crystal's structure and ground state.", "r²SCAN can give a metal moments that are too large, or that the real one lacks, and can choose the wrong order."], "caution": "The crystal's structure or ground state is in some doubt; see the notes after the results.", "values": {"anisotropy_constant_MJ_per_m3": 0.41, "anisotropy_energy_meV_per_magnetic_atom": 0.27, "easy_axis": "c", "hard_axis": "a", "direction_is_clear_of_the_k_point_error": true, "orbital_moments_μB": {"spins along c": {"Y": -0.004, "Mn": 0.024, "Ga3": -0.002}, "spins along b": {"Y": -0.001, "Mn": 0.015, "Ga3": 0.0}}}, "structure": {"cell": {"a": 7.676, "b": 4.01, "c": 6.876}, "sites": [["Y", "2e", 0.25, 0, 0.3645], ["Mn", "2e", 0.25, 0, 0.7984], ["Ga", "2a", 0, 0, 0], ["Ga", "2f", 0.25, 0.5, 0.0449], ["Ga", "4j", 0.0669, 0.5, 0.6751]], "relaxed_in": "r²SCAN", "starting_structure": "a guess, made by putting other elements into a known structure and scaling its cell"}, "ground_state": {"method": "r²SCAN", "program": "dft", "energy_above_hull_meV_per_atom": 100, "magnetic_order": "antiferromagnetic"}, "notes_on_the_results": {"notes": ["In the calculated order, spins are parallel out to 4.01 Å, and opposed in all of the Mn–Mn pairs at 4.73 Å and in all at 5.62 Å. The real crystal's pattern can be another.", "Spin–orbit coupling is added to the collinear state by second variation. In r²SCAN the spin moments within atomic spheres are Mn ±2.66 μB.", "The easiest direction is c. Spins along b cost 0.271 meV per magnetic atom more, and along a, the hardest, 0.299. The barrier between the first two is K = 0.41 MJ/m³, to within about 0.03 from the k-points and how they are summed.", "In meV per magnetic atom, the energy along b less that along c is made of +0.273 from spin–orbit coupling in second variation with smearing, +0.016 from removing the smearing and −0.018 from the dipolar fields between the atoms (without a sample's shape). Half the change in each element's spin–orbit energy is Y +0.042, Mn +0.126, Ga +0.108. That splits what two elements cause together equally between them, and would add up to the first part if second order were exact.", "Orbital moments are means over a site's atoms, projected on orthogonalised (Löwdin) atomic orbitals, in second variation, and positive where parallel to the atom's spin.", "The dipolar part is summed over the spin density of the run without spin–orbit coupling. It leaves out each atom's field on itself, taking an atom to be all the points that lie nearest to it.", "In its projected form, r²SCAN sees the spin density only along the direction that is being tested, so a tilt of the spins away from that direction has no exchange field.", "The finest k-mesh has 6,750 points. The directions' energies are summed on it by tetrahedra, which have no smearing but converge more slowly with the k-mesh. The density, the spin and orbital moments and the elements' shares have a Gaussian smearing of 0.1 eV. The PAW data and the cutoff, of 528 eV, are the defaults of the DFT code.", "The remaining notes are on the crystal's structure and ground state.", "Another structure of this formula, one built by analogy with a form of YNiGa₄, in space group Cmcm, lies 24 meV per atom below the crystal."]}, "run_times": {"this_property": ["r²SCAN single point (12 atoms, 250 k-points, spin-polarised): 31 s on 8 vCPUs (Intel Xeon).", "NumPy and SciPy, dipolar sum over the spin density: 4 s on 8 vCPUs (Intel Xeon).", "r²SCAN single point with force-theorem magnetic anisotropy, continued from the converged state, 2 runs (12 atoms, 250 k-points, spin-polarised): 4.6 min (2,000-point k-mesh for the non-self-consistent bands) and 9.2 min (6,750-point k-mesh for the non-self-consistent bands) on 8 vCPUs (Intel Xeon).", "Together these used 1.9 vCPU-hours."]}}